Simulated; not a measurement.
{"property": "how strain changes a point defect's energies", "host": "wurtzite GaN", "formula": "GaN", "defect": "Cd on a site of Ga paired with Cd on a site of Ga", "symbol": "Cd_Ga–Cd_Ga", "method": "Plane-wave PAW DFT, in a supercell of 300 sites with one k-point at Γ, Gaussian smearing of 0.01 eV and no symmetry, at 0 K and without vibrations, dispersion or spin–orbit coupling. Each charge starts from its own lowest site, structure and spin, which a search of many sites, rebonded shapes and random moves had found in r²SCAN and HSE06, without strain and with an older build. HSE06 relaxed the atoms to 0.005 eV/Å without strain, and to 0.01 at each strain of the series. DD-r²SCAN and r²SCAN each moved the atoms again, without strain. Each method has its own lattice and elastic constants, and its cutoff's middle is 510 eV in HSE06, 570 eV in DD-r²SCAN and 570 eV in r²SCAN. DD-r²SCAN is a dielectric-dependent global hybrid on r²SCAN, whose 18.4% of exact exchange is the inverse of r²SCAN's optical permittivity. G₀W₀ gives only the slope of the host's gap, on r²SCAN's orbitals and lattice and among 6×6×2 k-points, and warned that its gap or screening isn't converged. Each relaxed cell was searched for lower electronic states, with an open shell's net spin held. A strained one starts from the unstrained structure and magnetic order, so another form may come lower under strain. Dipoles come from the stress less the perfect supercell's, averaged over the defect's own symmetry. Charged formation energies have Kumagai and Oba's correction, with r²SCAN's static permittivity and its slope in the strain. Their dipoles take the band edge's own slope, in place of the program's estimated offset.", "known_error": "Against measurements, and as a share of their mean size, HSE06 missed the volumes of 12 dopants in Si, Ge, GaAs and diamond by 20% on average, the pressure shifts of 16 levels in Si, Ge, GaAs and InP by 19%, and the traceless dipoles of 6 defects in Si and diamond by 26%, with every clear sign right. Most of those levels' shifts are largely the band's own. No other host was checked, and so no oxide or nitride.", "definitions": "Strain and stress are positive in tension. The conventional cell's a lies along x and its b in the plane of x and y, and tensors are listed as xx, yy, zz, yz, xz and xy. The elastic dipole is minus the formation energy's slope in the strain, with the atoms' chemical potentials fixed. The relaxation volume is that energy's slope in the pressure, where 1 Å³ is 6.24 meV/GPa. It's the crystal's change of volume at a fixed number of sites. An atom's listed neighbours are only its nearest, and may leave out bonds that are over about a tenth longer. A charged defect's values depend on where its electrons go, and have the Fermi level tied to the valence band's top unless they name the conduction band. Where a strain splits either edge, dipoles and slopes take its mean, while the series takes the highest valence state and the lowest conduction one. Under biaxial strain the crystal is a film on the named plane with a free face, and under uniaxial stress a bar along the named direction with free sides, both by linear elasticity. Slopes are for the printed orientation under each equivalent plane or direction. The series takes at each sign the one that lowers the energy most, as if the defect could turn. Each charge is oriented and turned by itself, so the difference of two charges' printed slopes needn't be a level's. The values hold only for the printed form and its copies under the host's symmetry. Any form on an unlike site or along an unlike bond (basal instead of along c, or the reverse) wasn't strained, though it can lie close in energy and have slopes of the other sign.", "notes": ["At the charge +1: Another spin lay close in the search, so the spin is uncertain.", "By the search it can also take the charge -2, at which it wasn't strained."], "host_crystal": {"space_group": "P6_3mc", "a_b_c_Å": {"HSE06": [3.185, 3.185, 5.178], "DD-r²SCAN": [3.171, 3.171, 5.157], "r²SCAN": [3.184, 3.184, 5.184]}, "volume_per_atom_Å3": {"HSE06": 11.37, "DD-r²SCAN": 11.23, "r²SCAN": 11.38}, "bulk_modulus_GPa": {"HSE06": 199, "DD-r²SCAN": 209, "r²SCAN": 196}, "elastic_constants_in_HSE06_GPa": {"C11": 368, "C12": 134, "C13": 96, "C33": 402, "C44": 101, "C66": 117}, "band_gap_eV": {"HSE06": 3.22, "DD-r²SCAN": 3.81, "r²SCAN": 2.37}, "gap_under_pressure_meV_per_GPa": {"HSE06": 38.6, "DD-r²SCAN": 37.6, "r²SCAN": 35.7, "G₀W₀": 46.2}, "dipole_to_add_per_unit_charge_for_the_conduction_band_in_HSE06_eV": [5.9, 5.9, 11.2, 0.0, 0.0, 0.0]}, "states": [{"charge": 1, "net_spin_μB": 3, "structure_in_HSE06": {"point_group_within_0.04_Å": "1", "in_words": "One Cd has 4 N at 2.11 to 2.20 Å, and lies on a site of Ga, which in the perfect crystal has 4 neighbours at a mean 1.95 Å. One Cd has 4 N at 2.12 to 2.23 Å, and lies on a site of Ga, which in the perfect crystal has 4 neighbours at a mean 1.95 Å. The largest moments, in μB, are 0.49 on N, 0.45 on N, 0.37 on N and 0.33 on N.", "nearest_atoms_Å": ["Cd 0.76 -0.47 -1.31", "Cd -0.76 0.47 1.31", "N -0.97 0.53 -2.00", "N -0.78 2.45 0.57", "N -0.76 0.37 3.45", "N 1.03 -0.65 0.81", "N 2.60 0.49 -1.99", "N 0.85 -2.56 -1.99", "N -2.56 -0.63 0.58"]}, "Bader_charges_and_volumes_in_HSE06": "Cd +1.04 e and 15.2 Å³; Cd +1.04 e and 15.2 Å³; the perfect host's Ga +1.69 e and 9.1 Å³; the perfect host's N -1.69 e and 13.7 Å³", "elastic_dipole_eV": {"HSE06": [23.3, 21.3, 20.2, -2.2, 1.7, -3.8], "DD-r²SCAN": [24.7, 22.6, 21.1, -2.3, 1.8, -4.0], "r²SCAN": [21.5, 21.3, 17.4, -0.4, 0.6, -0.2]}, "relaxation_volume_Å3": {"HSE06": 17.4, "DD-r²SCAN": 17.5, "r²SCAN": 16.4}, "relaxation_volume_with_the_Fermi_level_at_the_conduction_band_Å3": {"HSE06": 23.6, "DD-r²SCAN": 23.5, "r²SCAN": 22.1}, "slopes_of_the_formation_energy": {"meV_per_%_of_biaxial_strain": {"(0 0 1)": {"HSE06": -349, "DD-r²SCAN": -370, "r²SCAN": -345}}, "meV_per_%_of_strain_under_uniaxial_stress": {"[1 0 0]": {"HSE06": -132, "DD-r²SCAN": -139, "r²SCAN": -118}, "[1 1 0]": {"HSE06": -69, "DD-r²SCAN": -72, "r²SCAN": -114}, "[0 1 0]": {"HSE06": -155, "DD-r²SCAN": -163, "r²SCAN": -118}}}}, {"charge": 0, "net_spin_μB": 2, "structure_in_HSE06": {"point_group_within_0.04_Å": "m", "in_words": "One Cd has 4 N at 2.11 to 2.19 Å, and lies on a site of Ga, which in the perfect crystal has 4 neighbours at a mean 1.95 Å. One Cd has 4 N at 2.15 to 2.21 Å, and lies on a site of Ga, which in the perfect crystal has 4 neighbours at a mean 1.95 Å. The largest moments, in μB, are 0.51 on N, 0.31 on N, 0.31 on N and 0.10 on Cd.", "nearest_atoms_Å": ["Cd 0.78 -0.45 -1.30", "Cd -0.78 0.45 1.30", "N -0.94 0.55 -2.00", "N 1.09 -0.63 0.81", "N -0.73 2.48 0.58", "N -2.51 -0.61 0.58", "N -0.70 0.41 3.46", "N 2.63 0.50 -1.99", "N 0.88 -2.53 -1.99"]}, "Bader_charges_and_volumes_in_HSE06": "Cd +1.04 e and 15.1 Å³; Cd +1.02 e and 15.2 Å³", "elastic_dipole_eV": {"HSE06": [22.0, 20.0, 20.5, -1.5, 2.5, -1.7], "DD-r²SCAN": [23.2, 21.0, 21.4, -1.5, 2.6, -1.9], "r²SCAN": [20.8, 19.1, 19.8, -1.6, 2.7, -1.5]}, "relaxation_volume_Å3": {"HSE06": 16.8, "DD-r²SCAN": 16.8, "r²SCAN": 16.2}, "slopes_of_the_formation_energy": {"meV_per_%_of_biaxial_strain": {"(0 0 1)": {"HSE06": -322, "DD-r²SCAN": -338, "r²SCAN": -305}}, "meV_per_%_of_strain_under_uniaxial_stress": {"[1 0 0], [0 1 0]": {"HSE06": -123, "DD-r²SCAN": -128, "r²SCAN": -114}, "[1 1 0]": {"HSE06": -83, "DD-r²SCAN": -85, "r²SCAN": -80}}}}, {"charge": -1, "net_spin_μB": 1, "structure_in_HSE06": {"point_group_within_0.04_Å": "m", "in_words": "One Cd has 4 N at 2.15 to 2.19 Å, and lies on a site of Ga, which in the perfect crystal has 4 neighbours at a mean 1.95 Å. A second has the same distances. The host's other largest moves are N by 0.31 Å. The largest moments, in μB, are 0.53 on N.", "nearest_atoms_Å": ["Cd -0.80 0.46 -1.30", "Cd 0.80 -0.46 1.30", "N 0.97 -0.56 -1.98", "N 0.74 -2.49 0.59", "N 2.53 0.61 0.59", "N -0.84 2.53 -1.96", "N -2.61 -0.53 -1.96", "N 0.72 -0.41 3.47", "N -1.07 0.62 0.87"]}, "Bader_charges_and_volumes_in_HSE06": "Cd +1.03 e and 15.1 Å³; Cd +1.02 e and 15.2 Å³", "elastic_dipole_eV": {"HSE06": [21.4, 21.9, 20.2, 1.6, -2.7, 0.5], "DD-r²SCAN": [22.4, 22.9, 21.1, 1.6, -2.8, 0.5], "r²SCAN": [20.0, 20.8, 20.3, 1.6, -2.8, 0.8]}, "relaxation_volume_Å3": {"HSE06": 17.0, "DD-r²SCAN": 17.0, "r²SCAN": 16.6}, "relaxation_volume_with_the_Fermi_level_at_the_conduction_band_Å3": {"HSE06": 10.8, "DD-r²SCAN": 10.9, "r²SCAN": 10.9}, "slopes_of_the_formation_energy": {"meV_per_%_of_biaxial_strain": {"(0 0 1)": {"HSE06": -336, "DD-r²SCAN": -351, "r²SCAN": -313}}, "meV_per_%_of_strain_under_uniaxial_stress": {"[1 0 0], [0 1 0]": {"HSE06": -110, "DD-r²SCAN": -114, "r²SCAN": -100}, "[1 1 0]": {"HSE06": -121, "DD-r²SCAN": -125, "r²SCAN": -117}}}}], "levels": [{"transition": "(+1/0)", "above_the_valence_band_eV": {"HSE06": 0.1, "DD-r²SCAN": 0.32, "r²SCAN": 0.01}, "growth_of_its_distance_from_the_valence_band_meV_per_GPa": {"HSE06": -4, "DD-r²SCAN": -4, "r²SCAN": -1}, "growth_of_its_distance_from_the_conduction_band_meV_per_GPa": {"HSE06": 43, "DD-r²SCAN": 42, "r²SCAN": 36}}, {"transition": "(0/-1)", "above_the_valence_band_eV": {"HSE06": 0.46, "DD-r²SCAN": 0.67, "r²SCAN": 0.33}, "growth_of_its_distance_from_the_valence_band_meV_per_GPa": {"HSE06": 2, "DD-r²SCAN": 1, "r²SCAN": 2}, "growth_of_its_distance_from_the_conduction_band_meV_per_GPa": {"HSE06": 37, "DD-r²SCAN": 36, "r²SCAN": 33}}], "agreement_of_the_methods": "Each of the defect's volumes and slopes has 3 methods. Of the 18 that aren't close to zero, they agree on every sign, and their range is a median 10% of the largest size. They agree on the order of the charges' volumes.", "series_in_HSE06": {"hydrostatic_pressure": {"volume_change_%": [-1.5, 0.0, 1.5], "pressure_GPa": [3.09, 0.0, -2.88], "band_gap_eV": [3.341, 3.225, 3.11], "charge_+1": {"change_in_formation_energy_meV": [326, 0, -320], "the_same_at_the_conduction_band_meV": [442, 0, -435], "mean_distance_from_Cd_to_its_4_nearest_N_Å": [2.151, 2.163, 2.176]}, "charge_0": {"change_in_formation_energy_meV": [316, 0, -309], "mean_distance_from_Cd_to_its_4_nearest_N_Å": [2.153, 2.165, 2.177]}, "charge_-1": {"change_in_formation_energy_meV": [320, 0, -314], "mean_distance_from_Cd_to_its_4_nearest_N_Å": [2.157, 2.168, 2.179]}, "(+1/0)_above_the_valence_band_eV": [0.088, 0.098, 0.109], "(0/-1)_above_the_valence_band_eV": [0.464, 0.46, 0.455]}, "biaxial_strain_on_(0 0 1)": {"strain_%": [-2.0, -1.0, 0.0, 1.0, 2.0], "stress_GPa": [-9.77, -4.71, 0.0, 4.37, 8.4], "volume_change_per_unit_strain": 1.52, "band_gap_eV": [3.321, 3.282, 3.225, 3.094, 2.944], "rise_of_the_valence_top_beyond_its_mean_slope_meV": [15, 4, 0, 62, 137], "charge_+1": {"change_in_formation_energy_meV": [637, 336, 0, -300, -610], "the_same_at_the_conduction_band_meV": [733, 393, 0, -431, -891], "mean_distance_from_Cd_to_its_4_nearest_N_Å": [2.135, 2.149, 2.163, 2.178, 2.193]}, "charge_0": {"change_in_formation_energy_meV": [606, 313, 0, -329, -670], "mean_distance_from_Cd_to_its_4_nearest_N_Å": [2.139, 2.151, 2.165, 2.179, 2.194]}, "charge_-1": {"change_in_formation_energy_meV": [630, 326, 0, -401, -820], "mean_distance_from_Cd_to_its_4_nearest_N_Å": [2.142, 2.155, 2.168, 2.182, 2.196]}, "(+1/0)_above_the_valence_band_eV": [0.067, 0.076, 0.098, 0.069, 0.038], "(0/-1)_above_the_valence_band_eV": [0.484, 0.473, 0.46, 0.387, 0.309]}, "uniaxial_stress_along_[1 0 0]_unless_another_is_named": {"strain_%": [-1.0, 0.0, 1.0], "stress_GPa": [-3.15, 0.0, 3.02], "volume_change_per_unit_strain": 0.52, "band_gap_eV": [3.206, 3.225, 3.166], "rise_of_the_valence_top_beyond_its_mean_slope_meV": [39, 0, 36], "charge_+1": {"direction": ["[1 1 0]", null, "[0 1 0]"], "change_in_formation_energy_meV": [92, 0, -129], "the_same_at_the_conduction_band_meV": [73, 0, -188], "mean_distance_from_Cd_to_its_4_nearest_N_Å": [2.159, 2.163, 2.168]}, "charge_0": {"direction": ["[1 1 0]", null, "[1 0 0]"], "change_in_formation_energy_meV": [78, 0, -132], "mean_distance_from_Cd_to_its_4_nearest_N_Å": [2.16, 2.165, 2.17]}, "charge_-1": {"direction": ["[1 0 0]", null, "[1 1 0]"], "change_in_formation_energy_meV": [66, 0, -160], "mean_distance_from_Cd_to_its_4_nearest_N_Å": [2.163, 2.168, 2.173]}, "(+1/0)_above_the_valence_band_eV": [0.083, 0.098, 0.095], "(0/-1)_above_the_valence_band_eV": [0.448, 0.46, 0.433]}}, "run_times": ["HSE06 relaxation and search for lower states of the perfect supercell, in the DFT code (300 atoms): 44 s on one H100.", "HSE06 relaxation and search for lower states, in the DFT code, 3 runs (300 atoms): 60 to 93 s each on one H100.", "HSE06 relaxations and searches for lower states under strain of the perfect supercell, in the DFT code, 5 runs (300 atoms): 83 to 145 s each on one H200.", "HSE06 relaxations and searches for lower states under strain, in the DFT code, 3 runs (300 atoms): 391 to 442 s each on one H100.", "DD-r²SCAN relaxation and search for lower states of the perfect supercell, in the DFT code (300 atoms): 58 s on one H200.", "DD-r²SCAN relaxation and search for lower states, in the DFT code, 3 runs (300 atoms): 90 to 139 s each on one H100.", "r²SCAN relaxation and search for lower states of the perfect supercell, in the DFT code (300 atoms): 103 s on 32 vCPUs (AMD EPYC).", "r²SCAN relaxation and search for lower states, in the DFT code, 3 runs (300 atoms): 258 to 514 s each on 32 vCPUs (AMD EPYC 9755)."]}